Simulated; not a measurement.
{"formula": "CuZnCr4S8", "space_group": "F-43m", "property": "phonon spectrum", "method": {"name": "harmonic phonons by finite displacements in r²SCAN", "program": "The DFT code for the forces and phonopy 4.13 for the interpolation, with our own scripts for the force constants and sums", "known_error": "In our tests on crystals that r²SCAN makes magnetic metals, the highest optical frequency at Γ, without any longitudinal shift, was typically 4% from the measured one and at worst 19% (12 crystals), but it gave a stable ferromagnet (hcp Co) a large imaginary mode in two programs."}, "notes": ["The force constants are from frozen waves at 3 distinct wavevectors, on a superlattice that is at least 14 Å across.", "The electrons are smeared by 0.15 eV, which weakens any anomaly that comes from the Fermi surface.", "The sums over the modes are given whether or not the crystal survives to each temperature, and leave out anharmonicity, thermal expansion, the electrons' part and the spins' part.", "The k-points can move a metal's low modes far: in our tests a denser mesh raised one by half in one metal, and made a large imaginary one real in another.", "An instability that the Fermi surface causes between the calculated wavevectors could be missed, as could a weak one to a uniform strain.", "The Debye temperature is that of a Debye spectrum with the same mean frequency, and can lie far from the usual one, which rests on the sound waves.", "The dispersion's lines are in the reciprocal axes of the conventional cell, and run from Γ up to the wave that doubles the primitive cell. A point with * is interpolated, which is least sure for the lowest branches, and can make a real mode imaginary.", "The remaining notes are on the crystal's structure and ground state.", "Without a U, r²SCAN can turn an insulating sulfide or selenide with moments into a metal, as r²SCAN did GaV₄S₈ in our tests, though most such metals had no gap in HSE06 either.", "r²SCAN can give a metal moments that are too large, or that the real one lacks, and can choose the wrong order."], "values": {"has_imaginary_modes": false, "highest_frequency_cm-1": 388, "optical_frequencies_at_gamma_cm-1": [123, 123, 123, 130, 130, 130, 139, 139, 139, 193, 193, 233, 233, 233, 243, 243, 243, 243, 243, 278, 287, 287, 287, 289, 289, 289, 298, 298, 304, 304, 304, 339, 339, 339, 360, 360, 360, 378, 388], "frequencies_at_zone_boundary_cm-1": {"L": [73, 73, 95, 95, 121, 121, 126, 129, 134, 161, 172, 172, 178, 178, 178, 213, 213, 247, 250, 250, 257, 262, 262, 277, 278, 278, 289, 289, 295, 295, 300, 300, 308, 315, 337, 337, 344, 352, 352, 358, 376, 386], "X": [82, 82, 104, 104, 125, 125, 125, 127, 166, 167, 167, 168, 169, 169, 188, 188, 219, 220, 243, 250, 274, 275, 275, 279, 279, 285, 287, 287, 288, 294, 307, 308, 308, 318, 335, 335, 351, 351, 356, 358, 367, 373]}, "dispersion_cm-1": {"(ζ, 0, 0)": {"ζ = 0": [0, 0, 0, 123, 123, 123, 130, 130, 130, 139, 139, 139, 193, 193, 233, 233, 233, 243, 243, 243, 243, 243, 278, 287, 287, 287, 289, 289, 289, 298, 298, 304, 304, 304, 339, 339, 339, 360, 360, 360, 378, 388], "ζ = 1/2*": [50, 50, 96, 119, 119, 121, 124, 124, 129, 149, 150, 150, 185, 193, 213, 213, 223, 239, 249, 249, 256, 260, 260, 283, 283, 288, 288, 290, 292, 294, 303, 305, 305, 310, 337, 337, 343, 357, 357, 361, 371, 385], "ζ = 1": [82, 82, 104, 104, 125, 125, 125, 127, 166, 167, 167, 168, 169, 169, 188, 188, 219, 220, 243, 250, 274, 275, 275, 279, 279, 285, 287, 287, 288, 294, 307, 308, 308, 318, 335, 335, 351, 351, 356, 358, 367, 373]}, "(ζ, ζ, 0)": {"ζ = 0": [0, 0, 0, 123, 123, 123, 130, 130, 130, 139, 139, 139, 193, 193, 233, 233, 233, 243, 243, 243, 243, 243, 278, 287, 287, 287, 289, 289, 289, 298, 298, 304, 304, 304, 339, 339, 339, 360, 360, 360, 378, 388], "ζ = 1/2*": [70, 74, 99, 113, 120, 122, 125, 129, 138, 140, 150, 171, 175, 191, 203, 209, 212, 237, 251, 251, 255, 262, 265, 276, 281, 286, 288, 290, 291, 297, 300, 304, 310, 313, 337, 338, 342, 350, 353, 365, 371, 384], "ζ = 1": [82, 82, 104, 104, 125, 125, 125, 127, 166, 167, 167, 168, 169, 169, 188, 188, 219, 220, 243, 250, 274, 275, 275, 279, 279, 285, 287, 287, 288, 294, 307, 308, 308, 318, 335, 335, 351, 351, 356, 358, 367, 373]}, "(ζ, ζ, ζ)": {"ζ = 0": [0, 0, 0, 123, 123, 123, 130, 130, 130, 139, 139, 139, 193, 193, 233, 233, 233, 243, 243, 243, 243, 243, 278, 287, 287, 287, 289, 289, 289, 298, 298, 304, 304, 304, 339, 339, 339, 360, 360, 360, 378, 388], "ζ = 1/4*": [42, 42, 86, 116, 116, 123, 123, 128, 134, 134, 152, 152, 190, 190, 219, 220, 220, 245, 245, 249, 257, 257, 258, 284, 285, 285, 288, 288, 296, 296, 301, 302, 302, 310, 338, 338, 340, 356, 356, 363, 374, 387], "ζ = 1/2": [73, 73, 95, 95, 121, 121, 126, 129, 134, 161, 172, 172, 178, 178, 178, 213, 213, 247, 250, 250, 257, 262, 262, 277, 278, 278, 289, 289, 295, 295, 300, 300, 308, 315, 337, 337, 344, 352, 352, 358, 376, 386]}}, "density_of_states": {"bin_width_cm-1": 20, "percent_of_modes": [0, 0, 1, 2, 3, 4, 11, 4, 5, 5, 4, 2, 8, 8, 14, 9, 5, 7, 5, 2]}, "mean_frequency_cm-1": 239, "mean_frequency_by_element_cm-1": {"Cu": 140, "Zn": 153, "Cr": 221, "S": 271}, "debye_temperature_of_the_mean_frequency_K": 458, "widest_gap_cm-1": 17, "branch_groups": [{"branches": 34, "range_cm-1": [0, 318], "kinetic_energy_percent": {"S": 52, "Cr": 32}}, {"branches": 8, "range_cm-1": [335, 388], "kinetic_energy_percent": {"S": 81, "Cr": 16}}], "zero_point_energy_meV_per_atom": 44.4, "vibrational_free_energy_meV_per_atom": {"50 K": 44, "100 K": 42, "200 K": 30, "298 K": 9, "600 K": -98, "1000 K": -298}, "vibrational_entropy_J_per_K_mol_atoms": {"50 K": 1.4, "100 K": 6.2, "200 K": 16.8, "298 K": 25.2, "600 K": 41.5, "1000 K": 54.0}, "isochoric_heat_capacity_J_per_K_mol_atoms": {"50 K": 3.5, "100 K": 10.9, "200 K": 19.3, "298 K": 22.1, "600 K": 24.2, "1000 K": 24.7}, "isochoric_specific_heat_at_298_K_J_per_g_K": 0.521, "mean_on_site_force_constant_N_per_m": {"Cu": 85, "Zn": 110, "Cr": 171, "S": 150}, "rms_displacement_along_one_axis_at_298_K_Å": {"Cu": 0.094, "Zn": 0.091, "Cr": 0.08, "S": 0.081}, "rms_displacement_along_one_axis_at_0_K_Å": {"Cu": 0.046, "Zn": 0.045, "Cr": 0.043, "S": 0.048}}, "structure": {"cell": {"a": 9.923}, "sites": [["Cu", "4a", 0, 0, 0], ["Zn", "4c", 0.25, 0.25, 0.25], ["Cr", "16e", 0.6265, 0.6265, 0.6265], ["S", "16e", 0.3845, 0.3845, 0.3845], ["S", "16e", 0.8675, 0.8675, 0.8675]], "relaxed_in": "r²SCAN", "starting_structure": "a guess, made by putting other elements into another crystal's structure, and relaxing or resizing it with learned potentials"}, "ground_state": {"method": "r²SCAN", "program": "dft", "energy_above_hull_meV_per_atom": 9, "magnetic_order": "ferromagnetic"}, "notes_on_the_results": {"notes": ["The zone's boundary is listed only where a wave doubles the cell. The softest mode there has 44% of its kinetic energy on S, 39% on Cr and 12% on Zn, and moves the atoms mostly across the wavevector.", "The forces are those of its calculated ferromagnetic order at 0 K.", "The remaining notes are on the crystal's structure and ground state.", "The ground state's Fermi level lies about 0.2 eV below a gap of about 0.7 eV, with 1 hole between them for every 14 atoms."]}, "run_times": {"this_property": ["r²SCAN single point (14 atoms, 6×6×6 k-mesh, spin-polarised): 31 s on 4 vCPUs (AMD EPYC).", "r²SCAN single point, 24 runs (spin-polarised): from 40 s (14 atoms, 6×6×6 k-mesh) to 3.4 min (28 atoms, 108 k-points) on 16 vCPUs, summing to 33 min.", "phonopy, phonon spectrum and thermal properties from given force constants (14 atoms): 2 s on 4 vCPUs (AMD EPYC).", "phonopy, phonon density of states from given force constants (14 atoms): 2 s on 4 vCPUs (AMD EPYC).", "phonopy, phonon dispersion from given force constants (14 atoms): 2 s on 4 vCPUs (AMD EPYC).", "Together these used 8.9 vCPU-hours."]}}